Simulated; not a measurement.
{"series": "Co clusters on bare WC(0001), ending in W", "what_changes": "the number of atoms", "about": "These values are gathered from the members' own records, and the series may have further members that aren't given here. A pair of members is compared in the methods that have both. The methods disagree on it if two put it in opposite orders, each by more than any stated margin, and it's otherwise too close to tell if one is within that margin. Signs are counted likewise. A percentage is null where the mean size is within the margin. Agreement between methods doesn't show that they're right.", "quantities": [{"quantity": "binding of the last atom, against a lone adatom, in eV", "methods_and_checks": ["Slab DFT in our DFT code, on the lowest flat and heaped clusters that a search with learned potentials and DFT found. Each semilocal method relaxed those, and any hybrid's or VASP's values are single points. A positive binding is a gain. One that breaks or much stretches a bond of the slab counts as reacted, and is used only where no other was found, or where most clusters react. A cluster is heaped if an atom sits on top of others, or stands over 1.2 Å above one and clearly further from the slab, so an upright one counts. Any other is called flat, and can be tilted, puckered or even three-dimensional. Either may be a saddle. This method missed our own marks against measurements. In r²SCAN+rVV10, dimers' binding on metals had a median error of 47% (0.09 eV; always guessing the measured median gives 34%), too strong in 6 of 14, with the right sign in 10 of 11 changes over 0.1 eV. Lone atoms' binding, nearly all on metals, had a median error of 26% (0.53 eV; always guessing the measured median gives 15%), too strong in 21 of 26, with the right sign in 48 of 62 changes over 0.1 eV. Whether the flat cluster of six is the lower gave the observed wetting in 50 of 59 pairs, and wrongly said 'wets' in 9 and 'does not wet' in 0, while guessing that metals alone are wetted gets 50. No nitride, silica or passivated face was among these. The search can miss a form's lowest cluster, and the slab, its mesh or a sheet's cell can be too small. A search of twice the effort from another seed, on 25 random pairs whose surface mostly stays intact, ended over 0.1 eV lower for 8 of 129 structures and as much higher for 1 (by at most 1.2 eV, or 11% of that one's binding against free atoms). It found 6 forms that the first hadn't, and missed 3. With a denser mesh (and a metal one layer thicker) or a wider sheet, the binding per atom of 12 clusters of four against free atoms moved by at most 0.09 eV (2%). Heaped less flat moved by at most 0.11 eV (10% of its mean size), but for one case whose new search missed the lowest heap, by 2.0 eV."], "members": [{"member": "2 atoms", "r²SCAN+rVV10": -0.14, "RPBE": -0.07}, {"member": "3 atoms", "r²SCAN+rVV10": 0.34, "RPBE": 0.35}, {"member": "4 atoms", "r²SCAN+rVV10": 0.13, "RPBE": 0.0}, {"member": "5 atoms", "r²SCAN+rVV10": 0.48, "RPBE": 0.46}, {"member": "6 atoms", "note": "Its own record lists doubts.", "r²SCAN+rVV10": 0.43, "RPBE": 0.55}], "agreement": {"margin": 0.05, "RPBE against r²SCAN+rVV10": {"on_each_member's_sign": {"agree": 4, "disagree": 0, "too_close_to_tell": 1}, "on_each_pair's_order": {"agree": 9, "disagree": 0, "too_close_to_tell": 1}, "mean_difference": 0.01, "mean_absolute_difference_as_percent_of_the_mean_size": 23.0, "mean_absolute_difference_in_changes_between_members_as_percent_of_their_mean_size": 38.3}}}, {"quantity": "energy per atom over the bulk metal, in eV", "methods_and_checks": ["Slab DFT in our DFT code, on the lowest flat and heaped clusters that a search with learned potentials and DFT found. Each semilocal method relaxed those, and any hybrid's or VASP's values are single points. A positive binding is a gain. One that breaks or much stretches a bond of the slab counts as reacted, and is used only where no other was found, or where most clusters react. A cluster is heaped if an atom sits on top of others, or stands over 1.2 Å above one and clearly further from the slab, so an upright one counts. Any other is called flat, and can be tilted, puckered or even three-dimensional. Either may be a saddle. This method missed our own marks against measurements. In r²SCAN+rVV10, dimers' binding on metals had a median error of 47% (0.09 eV; always guessing the measured median gives 34%), too strong in 6 of 14, with the right sign in 10 of 11 changes over 0.1 eV. Lone atoms' binding, nearly all on metals, had a median error of 26% (0.53 eV; always guessing the measured median gives 15%), too strong in 21 of 26, with the right sign in 48 of 62 changes over 0.1 eV. Whether the flat cluster of six is the lower gave the observed wetting in 50 of 59 pairs, and wrongly said 'wets' in 9 and 'does not wet' in 0, while guessing that metals alone are wetted gets 50. No nitride, silica or passivated face was among these. The search can miss a form's lowest cluster, and the slab, its mesh or a sheet's cell can be too small. A search of twice the effort from another seed, on 25 random pairs whose surface mostly stays intact, ended over 0.1 eV lower for 8 of 129 structures and as much higher for 1 (by at most 1.2 eV, or 11% of that one's binding against free atoms). It found 6 forms that the first hadn't, and missed 3. With a denser mesh (and a metal one layer thicker) or a wider sheet, the binding per atom of 12 clusters of four against free atoms moved by at most 0.09 eV (2%). Heaped less flat moved by at most 0.11 eV (10% of its mean size), but for one case whose new search missed the lowest heap, by 2.0 eV."], "members": [{"member": "2 atoms", "r²SCAN+rVV10": 0.53, "RPBE": 0.42}, {"member": "3 atoms", "r²SCAN+rVV10": 0.39, "RPBE": 0.29}, {"member": "4 atoms", "r²SCAN+rVV10": 0.37, "RPBE": 0.31}, {"member": "5 atoms", "r²SCAN+rVV10": 0.29, "RPBE": 0.23}, {"member": "6 atoms", "note": "Its own record lists doubts.", "r²SCAN+rVV10": 0.25, "RPBE": 0.17}], "agreement": {"margin": 0.04, "RPBE against r²SCAN+rVV10": {"on_each_member's_sign": {"agree": 5, "disagree": 0}, "on_each_pair's_order": {"agree": 8, "disagree": 0, "too_close_to_tell": 2}, "mean_difference": -0.082, "mean_absolute_difference_as_percent_of_the_mean_size": 22.4, "mean_absolute_difference_in_changes_between_members_as_percent_of_their_mean_size": 21.2}}}, {"quantity": "heaped less flat, for the whole cluster (positive if flat is lower), in eV", "methods_and_checks": ["Slab DFT in our DFT code, on the lowest flat and heaped clusters that a search with learned potentials and DFT found. Each semilocal method relaxed those, and any hybrid's or VASP's values are single points. A positive binding is a gain. One that breaks or much stretches a bond of the slab counts as reacted, and is used only where no other was found, or where most clusters react. A cluster is heaped if an atom sits on top of others, or stands over 1.2 Å above one and clearly further from the slab, so an upright one counts. Any other is called flat, and can be tilted, puckered or even three-dimensional. Either may be a saddle. This method missed our own marks against measurements. In r²SCAN+rVV10, dimers' binding on metals had a median error of 47% (0.09 eV; always guessing the measured median gives 34%), too strong in 6 of 14, with the right sign in 10 of 11 changes over 0.1 eV. Lone atoms' binding, nearly all on metals, had a median error of 26% (0.53 eV; always guessing the measured median gives 15%), too strong in 21 of 26, with the right sign in 48 of 62 changes over 0.1 eV. Whether the flat cluster of six is the lower gave the observed wetting in 50 of 59 pairs, and wrongly said 'wets' in 9 and 'does not wet' in 0, while guessing that metals alone are wetted gets 50. No nitride, silica or passivated face was among these. The search can miss a form's lowest cluster, and the slab, its mesh or a sheet's cell can be too small. A search of twice the effort from another seed, on 25 random pairs whose surface mostly stays intact, ended over 0.1 eV lower for 8 of 129 structures and as much higher for 1 (by at most 1.2 eV, or 11% of that one's binding against free atoms). It found 6 forms that the first hadn't, and missed 3. With a denser mesh (and a metal one layer thicker) or a wider sheet, the binding per atom of 12 clusters of four against free atoms moved by at most 0.09 eV (2%). Heaped less flat moved by at most 0.11 eV (10% of its mean size), but for one case whose new search missed the lowest heap, by 2.0 eV."], "members": [{"member": "4 atoms", "r²SCAN+rVV10": 1.24, "RPBE": 0.99}, {"member": "5 atoms", "r²SCAN+rVV10": 1.41, "RPBE": 1.33}, {"member": "6 atoms", "note": "Its own record lists doubts.", "r²SCAN+rVV10": 1.18, "RPBE": 1.19}], "agreement": {"margin": 0.05, "RPBE against r²SCAN+rVV10": {"on_each_member's_sign": {"agree": 3, "disagree": 0}, "on_each_pair's_order": {"agree": 2, "disagree": 1}, "mean_difference": -0.107, "mean_absolute_difference_as_percent_of_the_mean_size": 8.9, "mean_absolute_difference_in_changes_between_members_as_percent_of_their_mean_size": 113.0}}}]}